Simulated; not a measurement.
{"formula": "AgGaSnTe4", "space_group": "I-4", "property": "Seebeck coefficient against doping and temperature", "of": {"carriers": "holes"}, "method": {"name": "Boltzmann equation at a constant relaxation time, on HSE06's bands with spin–orbit coupling, as our own script fitted them to its levels and r²SCAN's", "program": "The DFT code and BoltzTraP2 26.3.1", "known_error": "In our tests on 16 doped crystals with gaps under 1 eV in r²SCAN, it missed 66 measured coefficients by 20 μV/K in the median, and nine in ten by under 70."}, "notes": ["BoltzTraP2 interpolated the bands from 155 k-points that symmetry leaves distinct, and misses further points near the edges by about 1 meV.", "Each mass is that of one parabolic band with as many holes and the same conductivity or Seebeck coefficient. Those are of the holes alone, and count the undoped crystal's own among them.", "The values without an axis are for grains of all orientations side by side.", "While one sign of carrier conducts, the coefficient depends on how the relaxation time changes with energy, and not on its length. The second set of values has scattering in proportion to the density of states, which in doped crystals missed measurements by more, nearly always falling short, and sometimes had the wrong sign.", "Doping only moves the Fermi level in the static crystal's bands, which is crude at 10²¹ per cm³. Phonon drag and polarons are left out, and whether the crystal can be so doped or so heated isn't calculated.", "The remaining notes are on the crystal's structure and ground state.", "r²SCAN+rVV10 puts Cu's and Ag's filled d levels too high, so such a compound's gap is typically 0.6 to 1.1 eV too narrow, and can close.", "With spin–orbit coupling a gap in r²SCAN+rVV10 is usually too narrow, so it needn't be nearer the real one than the gap without."], "caution": "Some of these results are doubtful; see the notes after them.", "structure": {"cell": {"a": 6.221, "c": 11.883}, "sites": [["Ag", "2a", 0, 0, 0], ["Ga", "2c", 0, 0.5, 0.25], ["Sn", "2b", 0, 0, 0.5], ["Te", "8g", 0.2374, 0.2626, 0.6422]], "relaxed_in": "r²SCAN+rVV10", "starting_structure": "a guess, made by putting other elements into another crystal's structure, and relaxing or resizing it with learned potentials"}, "values": {"net_doping_per_cm3": [1e+18, 1e+19, 1e+20, 1e+21], "seebeck_coefficient_microvolt_per_K": {"300 K": [324, 158, 83, 40], "600 K": [480, 295, 163, 75], "900 K": [571, 394, 228, 103]}, "seebeck_coefficient_with_scattering_by_density_of_states_microvolt_per_K": {"300 K": [241, 71, 8, 12], "600 K": [357, 168, 42, 21], "900 K": [429, 248, 90, 28]}, "seebeck_coefficient_by_axis_microvolt_per_K": {"a": {"300 K": [318, 150, 80, 39], "600 K": [471, 285, 158, 73], "900 K": [565, 386, 222, 99]}, "c": {"300 K": [351, 184, 93, 40], "600 K": [510, 322, 176, 79], "900 K": [586, 415, 242, 112]}}, "conductivity_over_relaxation_time_1e18_per_ohm_m_s": {"300 K": [0.09, 0.76, 4.6, 35], "600 K": [0.059, 0.56, 4.4, 34], "900 K": [0.047, 0.45, 4.0, 32]}, "conductivity_over_relaxation_time_by_axis_1e18_per_ohm_m_s": {"a": {"300 K": [0.11, 0.9, 4.9, 36], "600 K": [0.067, 0.62, 4.6, 35], "900 K": [0.051, 0.49, 4.2, 32]}, "c": {"300 K": [0.053, 0.5, 4.0, 33], "600 K": [0.044, 0.43, 3.8, 32], "900 K": [0.039, 0.38, 3.6, 31]}}, "undoped_seebeck_coefficient_microvolt_per_K": {"600 K": 17, "900 K": -7}, "undoped_seebeck_coefficient_with_scattering_by_density_of_states_microvolt_per_K": {"600 K": 170, "900 K": 31}, "undoped_seebeck_coefficient_by_axis_microvolt_per_K": {"a": {"600 K": 148, "900 K": 57}, "c": {"600 K": -244, "900 K": -131}}, "undoped_conductivity_over_relaxation_time_1e18_per_ohm_m_s": {"600 K": 0.00021, "900 K": 0.0095}, "undoped_conductivity_over_relaxation_time_by_axis_1e18_per_ohm_m_s": {"a": {"600 K": 0.00021, "900 K": 0.0094}, "c": {"600 K": 0.00021, "900 K": 0.0097}}, "undoped_carriers_of_each_sign_per_cm3": {"600 K": 1800000000000000.0, "900 K": 1e+17}, "fermi_level_below_the_valence_band_top_eV": {"300 K": [-0.03, 0.04, 0.17, 0.42], "600 K": [-0.14, -0.02, 0.14, 0.4], "900 K": [-0.29, -0.11, 0.09, 0.38]}, "conductivity_mass_in_electron_masses": {"300 K": [0.31, 0.37, 0.61, 0.8], "600 K": [0.48, 0.5, 0.65, 0.83], "900 K": [0.61, 0.62, 0.7, 0.89]}, "seebeck_mass_in_electron_masses": {"300 K": [0.27, 0.3, 0.63, 1.3], "600 K": [0.45, 0.49, 0.74, 1.3], "900 K": [0.69, 0.71, 0.88, 1.2]}, "highest_power_factor_over_relaxation_time_1e10_W_per_m_K2_s": {"300 K": 5.7, "600 K": 19, "900 K": 34}, "doping_at_that_power_factor_per_cm3": {"300 K": 7e+20, "600 K": 7e+20, "900 K": 7e+20}, "seebeck_coefficient_at_that_power_factor_microvolt_per_K": {"300 K": 47, "600 K": 87, "900 K": 119}, "with_a_coefficient_of_at_least_100_microvolt_per_K": {"highest_power_factor_over_relaxation_time_1e10_W_per_m_K2_s": {"300 K": 2.4, "600 K": 19}, "doping_at_that_power_factor_per_cm3": {"300 K": 4e+19, "600 K": 5e+20}, "seebeck_coefficient_at_that_power_factor_microvolt_per_K": {"300 K": 100, "600 K": 100}}, "gap_of_these_bands_eV": 0.96}, "ground_state": {"method": "r²SCAN+rVV10", "program": "dft", "energy_above_hull_meV_per_atom": 11, "magnetic_order": "none"}, "notes_on_the_results": {"notes": ["The bands are r²SCAN's, corrected by a fit to HSE06's own levels at 39 k-points. Near the edges the fit misses a point that is left out of it by about 4 meV, on average.", "The bands have a gap of 0.96 eV, against a gap of 0.59 eV in r²SCAN with spin–orbit coupling. HSE06 was made self-consistent on a thin k-mesh, which can widen a narrow gap by about 0.05 eV.", "Within 0.3 eV of their top, the valence bands have maxima at Γ (one valley) and at Γ (one valley, 0.21 eV lower).", "The undoped crystal's own electrons and holes change the coefficient by 10 μV/K or more up to 10¹⁸ per cm³ at 900 K, and the second set's often at heavier doping and lower temperature too. Those values hang on the gap, and on giving electrons and holes the same relaxation time.", "The undoped values hang on the gap, and the coefficient above all on the assumption that electrons and holes have the same relaxation time. At 900 K the two sets disagree even in its sign, so the bands alone don't settle it. At 600 K they hold only for a perfect crystal, since a real one's defects can outnumber so few carriers. At 300 K the gap is too wide for the sums to give them.", "The highest power factor is sought among the dopings of 10¹⁷ to 10²¹ per cm³ that give the coefficient the carriers' own sign, and leave the Fermi level within 0.5 eV of the gap. At 300 and 600 K its coefficient is under 100 μV/K in size, so the carriers' own conduction of heat would leave a poor thermoelectric."]}, "run_times": {"this_property": ["r²SCAN single point, 2 runs (7 atoms): 8 s (36 k-points) and 17 s (200 k-points) on 4 vCPUs (AMD EPYC).", "r²SCAN single point with band energies, 2 runs (7 atoms, 5×5×5 k-mesh): 10 s (bands at 6 k-points) and 30 s (bands at 87 k-points) on 4 vCPUs (AMD EPYC).", "r²SCAN+SOC single point with band energies, 4 runs (7 atoms, 75 k-points): from 18 s (bands at 12 k-points) to 66 s (bands at 106 k-points) on 16 vCPUs (Intel Xeon), summing to 2.3 min.", "r²SCAN+SOC single point with band energies, 2 runs (7 atoms, 75 k-points): 31 s (bands at 3 k-points) and 32 s (bands at 5 k-points) on 4 vCPUs (Intel Xeon).", "Gaussian-process model of a hybrid's correction to the bands, 3 runs: 1 to 2 s each on 4 vCPUs (Intel Xeon), summing to 4 s.", "HSE06+SOC single point with band energies, 2 runs (7 atoms, 16 k-points, light settings): 2.9 min (bands at 15 k-points) and 3.1 min (bands at 19 k-points) on 16 vCPUs (Intel Xeon).", "BoltzTraP2, band interpolation and Boltzmann transport (7 atoms, 10 bands, 155 irreducible k-points): 12 s on 4 vCPUs (Intel Xeon).", "BoltzTraP2, band interpolation and search for valleys (7 atoms, 10 bands, 155 irreducible k-points): 12 s on 4 vCPUs (Intel Xeon).", "Together these used 2.4 vCPU-hours."]}}